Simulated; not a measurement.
{"formula": "BaCu2In3", "space_group": "P6/mmm", "property": "orbital make-up of the electronic states", "method": {"name": "r²SCAN, with Löwdin's projections of the states", "program": "our DFT code", "known_error": "In our tests on 61 crystals, our DFT code and VASP agreed within 0.05 eV on a centre and 1 point on a share nine times in ten, but another choice of orbitals often changes a share by 10 to 60% of itself, and typically moves a centre by 0.1 eV, or by 0.3 for an early metal's d and 0.7 for a metal's p."}, "notes": ["Our DFT code projects the states on free atoms' orbitals, made orthogonal by Löwdin's method, and our own script averages over energy, so counts and shares are approximate.", "A shell's centre is the mean energy of the middle 80% of its filled states, over all its element's atoms, and its marks are the means around their 10% and 90% points. Its count includes its share of the bonds, so a formally empty shell has one too.", "Energies are from the Fermi level, and states are counted down to −12 eV, or −17 for Ba 5p, In 5s and In 5p. A shell may have gaps between its marks, so its centre is a mean and needn't be a level. Weight in a distant band can pull a mark far out, and the centre too.", "Densities of states are of both spins, and are converged to about 5%, except beside narrow peaks and in dips. Those at the Fermi level are averaged over about 0.1 eV, so beside a steep edge they take in its tail.", "The rest of the states lies in shells that aren't named, such as most elements' outer s, or in no orbital, as between the atoms. Most metals' empty p shells aren't projected on, so their neighbours' counts and shares take in part of that weight.", "The empty d shell of Ba is projected on for the shares, and not for the counts.", "The d shell of Ba is wide enough to take in part of the neighbours' states, so its weight at the Fermi level can be too high.", "These states are calculated without spin–orbit coupling, which would split Ba 5p and In 5p."], "structure": {"cell": {"a": 6.105, "c": 4.301}, "sites": [["Ba", "1a", 0, 0, 0], ["Cu", "2c", "1/3", "2/3", 0], ["In", "3g", 0.5, 0, 0.5]], "relaxed_in": "r²SCAN", "starting_structure": "a guess, made by putting other elements into a known structure and scaling its cell"}, "values": {"filled_shells": {"Ba 5p": {"electrons_per_atom": 6.0, "centre_eV": -13.58, "lower_mark_eV": -13.8, "upper_mark_eV": -12.9}, "Cu 3d": {"electrons_per_atom": 9.8, "centre_eV": -2.97, "lower_mark_eV": -3.5, "upper_mark_eV": -2.3}, "In 5s": {"electrons_per_atom": 1.2, "centre_eV": -5.62, "lower_mark_eV": -8.4, "upper_mark_eV": -1.7}, "In 5p": {"electrons_per_atom": 2.6, "centre_eV": -2.78, "lower_mark_eV": -7.5, "upper_mark_eV": -0.4}}, "states_at_the_fermi_level_per_eV_per_atom": 0.35, "mean_states_per_eV_per_atom_in_ranges_from_the_fermi_level": {"−1.5 to 0 eV": 0.46, "−0.3 to 0 eV": 0.38, "0 to 0.3 eV": 0.32, "0 to 1.5 eV": 0.35}, "shares_at_the_fermi_level_percent": {"In 5p": 54, "Ba 5d": 21, "Cu 3d": 8, "In 5s": 8, "the rest": 8}, "states_at_the_fermi_level_per_eV_per_atom_of_its_element": {"Ba 5d": 0.44, "Cu 3d": 0.088, "In 5s": 0.058, "In 5p": 0.38}}, "ground_state": {"method": "r²SCAN", "program": "our DFT code", "energy_above_hull_meV_per_atom": 112, "magnetic_order": "none"}, "notes_on_the_results": {"notes": ["Within 1.5 eV of the Fermi level the density of states, per eV and atom and averaged over about 0.1 eV, is highest (0.66) at −0.90 eV. It stays above half of that from −1.23 to +0.13 eV. Within 1.5 eV of the Fermi level it is lowest (0.27) at +0.35 eV."]}, "run_times": {"this_property": ["Our DFT code, r²SCAN single point with density of states, 2 runs (6 atoms, 392 k-points, 2,535-point k-mesh for the density of states): 31 to 35 s each on 4 vCPUs (AMD EPYC).", "Of these, the runs added for the analysis of the shells (methods run: r²SCAN) used 2.1 vCPU-minutes.", "Of these, the runs added for the analysis of the Fermi level (methods run: r²SCAN) used 2.3 vCPU-minutes.", "A calculation may also rest on runs that weren't added for it."]}}